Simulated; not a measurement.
{"property": "how strain changes a point defect's energies", "host": "crystalline InGaZnO4 with Ga and Zn ordered", "formula": "InGaZnO4", "defect": "Ga on a site of Zn paired with an interstitial O", "symbol": "Ga_Zn–O_i", "method": "Plane-wave PAW DFT, in a supercell of 168 sites with one k-point away from Γ, Gaussian smearing of 0.01 eV and no symmetry, at 0 K and without vibrations, dispersion or spin–orbit coupling. Each charge starts from its own lowest site, structure and spin, which a search of many sites, rebonded shapes and random moves had found in r²SCAN and HSE06, without strain and with an older build. HSE06 relaxed the atoms to 0.005 eV/Å without strain, and to 0.01 at each strain of the series. DD-r²SCAN and r²SCAN each moved the atoms again, without strain. Each method has its own lattice and elastic constants, and its cutoff's middle is 510 eV in HSE06, 570 eV in DD-r²SCAN and 570 eV in r²SCAN. DD-r²SCAN is a dielectric-dependent global hybrid on r²SCAN, whose 24.7% of exact exchange is the inverse of r²SCAN's optical permittivity. Each relaxed cell was searched for lower electronic states. A strained one starts from the unstrained structure and magnetic order, so another form may come lower under strain. Dipoles come from the stress less the perfect supercell's, averaged over the defect's own symmetry. Charged formation energies have Kumagai and Oba's correction, with r²SCAN's static permittivity and its slope in the strain. Their dipoles take the band edge's own slope, in place of the program's estimated offset.", "known_error": "Against measurements, and as a share of their mean size, HSE06 missed the volumes of 12 dopants in Si, Ge, GaAs and diamond by 20% on average, the pressure shifts of 16 levels in Si, Ge, GaAs and InP by 19%, and the traceless dipoles of 6 defects in Si and diamond by 26%, with every clear sign right. Most of those levels' shifts are largely the band's own. No other host was checked, and so no oxide or nitride.", "definitions": "Strain and stress are positive in tension. The conventional cell's a lies along x and its b in the plane of x and y, and tensors are listed as xx, yy, zz, yz, xz and xy. The elastic dipole is minus the formation energy's slope in the strain, with the atoms' chemical potentials fixed. The relaxation volume is that energy's slope in the pressure, where 1 Å³ is 6.24 meV/GPa. It's the crystal's change of volume at a fixed number of sites. An atom's listed neighbours are only its nearest, and may leave out bonds that are over about a tenth longer. A charged defect's values depend on where its electrons go, and have the Fermi level tied to the valence band's top unless they name the conduction band. Where a strain splits either edge, dipoles and slopes take its mean, while the series takes the highest valence state and the lowest conduction one. Under biaxial strain the crystal is a film on the named plane with a free face, and under uniaxial stress a bar along the named direction with free sides, both by linear elasticity. The values hold only for the printed form and its copies under the host's symmetry. Any form on an unlike site or along an unlike bond wasn't strained, though it can lie close in energy and have slopes of the other sign.", "notes": ["At the charge +1: In the search this pair lay above its separated parts at every Fermi level, so it isn't bound, and would last only while they can't move."], "host_crystal": {"space_group": "P2/m", "a_b_c_Å": {"HSE06": [5.751, 3.292, 8.862], "DD-r²SCAN": [5.718, 3.272, 8.774], "r²SCAN": [5.758, 3.296, 8.828]}, "β_in_HSE06_degrees": 103.1, "volume_per_atom_Å3": {"HSE06": 11.67, "DD-r²SCAN": 11.42, "r²SCAN": 11.65}, "bulk_modulus_GPa": {"HSE06": 171, "DD-r²SCAN": 189, "r²SCAN": 176}, "elastic_constants_in_HSE06_GPa": {"C11": 278, "C12": 146, "C13": 133, "C15": 8, "C22": 283, "C23": 132, "C25": -10, "C33": 206, "C35": 2, "C44": 73, "C46": -11, "C55": 71, "C66": 66}, "band_gap_eV": {"HSE06": 3.03, "DD-r²SCAN": 4.2, "r²SCAN": 1.79}, "gap_under_pressure_meV_per_GPa": {"HSE06": 23.1, "DD-r²SCAN": 23.0, "r²SCAN": 19.7}, "dipole_to_add_per_unit_charge_for_the_conduction_band_in_HSE06_eV": [6.1, 8.3, 1.0, 0.0, 0.0, 0.0]}, "states": [{"charge": 1, "net_spin_μB": 0, "structure_in_HSE06": {"point_group_within_0.1_Å": "1", "in_words": "One O has 1 O at 1.41 Å and 2 Ga at 1.86 to 2.00 Å, and lies 0.74 Å from a site of O, which in the perfect crystal has 4 neighbours at a mean 2.04 Å. One O has 1 O at 1.41 Å, 1 Ga at 1.86 Å and 1 Zn at 1.98 Å, and lies 0.70 Å from a site of O, which in the perfect crystal has 4 neighbours at a mean 2.04 Å. The host's other largest moves are O by 0.44 Å, Ga by 0.33 Å, Zn by 0.32 Å and Ga by 0.32 Å.", "nearest_atoms_Å": ["Ga -0.03 -0.03 -1.56", "O -0.19 -0.51 0.38", "O 0.22 0.54 1.23", "Ga -1.11 -1.86 1.28", "Ga -1.06 1.90 1.30", "O -0.95 1.57 -1.21", "O 0.05 0.04 -3.45", "O -1.03 -1.64 -1.53", "O 1.87 0.04 -1.27", "Zn 2.13 0.07 1.35"]}, "Bader_charges_and_volumes_in_HSE06": "O -0.73 e and 10.5 Å³; O -0.72 e and 10.7 Å³; Ga +2.02 e and 7.8 Å³; the perfect host's Ga +1.99 e and 8.0 Å³; the perfect host's In +1.98 e and 11.6 Å³; the perfect host's O -1.33 e and 13.1 Å³; the perfect host's Zn +1.35 e and 9.8 Å³", "elastic_dipole_eV": {"HSE06": [10.0, 11.9, 17.2, 2.4, 2.0, 1.2], "DD-r²SCAN": [10.6, 12.4, 17.8, 2.6, 1.9, 1.2], "r²SCAN": [10.5, 12.3, 17.3, 2.4, 1.6, 1.2]}, "relaxation_volume_Å3": {"HSE06": 13.3, "DD-r²SCAN": 12.4, "r²SCAN": 12.9}, "relaxation_volume_with_the_Fermi_level_at_the_conduction_band_Å3": {"HSE06": 17.0, "DD-r²SCAN": 16.1, "r²SCAN": 16.1}, "slopes_of_the_formation_energy": {"meV_per_%_of_biaxial_strain": {"(0 0 1)": {"HSE06": 1, "DD-r²SCAN": -12, "r²SCAN": -17}}, "meV_per_%_of_strain_under_uniaxial_stress": {"[1 0 0]": {"HSE06": 17, "DD-r²SCAN": 12, "r²SCAN": 11}}}}, {"charge": -1, "net_spin_μB": 0, "structure_in_HSE06": {"point_group_within_0.1_Å": "1", "in_words": "One O lies between the sites, with 2 Ga at 1.77 to 1.89 Å and 1 Zn at 2.05 Å. One O lies between the sites, with 2 Ga at 1.78 to 1.82 Å and 1 Zn at 1.98 Å. A site of O, which in the perfect crystal has 4 neighbours at a mean 2.04 Å, is empty, with 3 Ga at 1.97 to 2.10 Å and 1 Zn at 2.22 Å from its middle. The host's other largest moves are O by 0.56 Å and O by 0.38 Å.", "nearest_atoms_Å": ["O 0.35 1.10 0.38", "O -0.03 -1.33 -0.13", "Ga -1.14 0.11 -0.23", "Ga 1.68 2.00 -0.37", "Ga 1.69 -1.78 -0.22", "O -2.25 1.69 0.01", "O -1.14 0.16 -2.20", "Zn -1.08 -3.00 -0.23", "O -2.42 -1.36 0.11", "Zn 0.69 0.20 2.19", "O 0.97 -3.51 0.09", "O 1.80 1.85 2.50"]}, "Bader_charges_and_volumes_in_HSE06": "O -1.35 e and 12.6 Å³; O -1.33 e and 11.5 Å³; Ga +2.04 e and 7.0 Å³", "elastic_dipole_eV": {"HSE06": [15.3, 17.9, 4.2, 0.9, 1.5, -1.3], "DD-r²SCAN": [16.0, 18.1, 3.3, 0.9, 1.7, -1.2], "r²SCAN": [14.5, 16.7, 2.8, 0.9, 1.7, -1.2]}, "relaxation_volume_Å3": {"HSE06": 9.5, "DD-r²SCAN": 8.7, "r²SCAN": 8.7}, "relaxation_volume_with_the_Fermi_level_at_the_conduction_band_Å3": {"HSE06": 5.8, "DD-r²SCAN": 5.0, "r²SCAN": 5.6}, "slopes_of_the_formation_energy": {"meV_per_%_of_biaxial_strain": {"(0 0 1)": {"HSE06": -279, "DD-r²SCAN": -302, "r²SCAN": -279}}, "meV_per_%_of_strain_under_uniaxial_stress": {"[1 0 0]": {"HSE06": -76, "DD-r²SCAN": -82, "r²SCAN": -74}}}}], "levels": [{"transition": "(+1/-1)", "above_the_valence_band_eV": {"HSE06": 2.11, "DD-r²SCAN": 2.55, "r²SCAN": 1.02}, "growth_of_its_distance_from_the_valence_band_meV_per_GPa": {"HSE06": -12, "DD-r²SCAN": -11, "r²SCAN": -13}, "growth_of_its_distance_from_the_conduction_band_meV_per_GPa": {"HSE06": 35, "DD-r²SCAN": 34, "r²SCAN": 33}}], "agreement_of_the_methods": "Each of the defect's volumes and slopes has 3 methods. Of the 10 that aren't close to zero, they differ on the sign of 1 (the biaxial slope for the charge +1 on (0 0 1)), and their range is a median 8% of the largest size. They agree on the order of the charges' volumes.", "series_in_HSE06": {"hydrostatic_pressure": {"volume_change_%": [-1.5, 0.0, 1.5], "pressure_GPa": [2.68, 0.0, -2.45], "band_gap_eV": [3.092, 3.032, 2.974], "charge_+1": {"change_in_formation_energy_meV": [216, 0, -212], "the_same_at_the_conduction_band_meV": [275, 0, -271], "mean_distance_from_O_to_its_1_nearest_O_Å": [1.41, 1.412, 1.415], "mean_distance_from_Ga_to_its_5_nearest_O_Å": [1.911, 1.919, 1.927]}, "charge_-1": {"change_in_formation_energy_meV": [146, 0, -155], "mean_distance_from_O_to_its_2_nearest_Ga_Å": [1.811, 1.816], "mean_distance_from_Ga_to_its_5_nearest_O_Å": [1.914, 1.922, 1.93]}, "(+1/-1)_above_the_valence_band_eV": [2.072, 2.135]}, "biaxial_strain_on_(0 0 1)": {"strain_%": [-2.0, -1.0, 0.0, 1.0, 2.0], "stress_GPa": [-5.47, -2.64, 0.0, 2.47, 4.77], "volume_change_per_unit_strain": 0.71, "band_gap_eV": [3.303, 3.166, 3.032, 2.904, 2.783], "rise_of_the_valence_top_beyond_its_mean_slope_meV": [0, 0, 0, -1, -5], "charge_+1": {"change_in_formation_energy_meV": [13, 0, 0, 4, 1], "the_same_at_the_conduction_band_meV": [284, 133, 0, -125, -249], "mean_distance_from_O_to_its_1_nearest_O_Å": [1.411, 1.412, 1.412, 1.414, 1.415], "mean_distance_from_Ga_to_its_5_nearest_O_Å": [1.911, 1.915, 1.919, 1.923, 1.928]}, "charge_-1": {"change_in_formation_energy_meV": [566, 281, 0, -284, -570], "mean_distance_from_O_to_its_2_nearest_Ga_Å": [1.802, 1.809, 1.816, 1.824, 1.831], "mean_distance_from_Ga_to_its_5_nearest_O_Å": [1.904, 1.913, 1.922, 1.932, 1.942]}}, "uniaxial_stress_along_[1 0 0]": {"strain_%": [-1.0, 0.0, 1.0], "stress_GPa": [-1.73, 0.0, 1.7], "volume_change_per_unit_strain": 0.24, "band_gap_eV": [3.063, 3.032, 3.002], "charge_+1": {"change_in_formation_energy_meV": [-17, 0, 17], "the_same_at_the_conduction_band_meV": [13, 0, -13], "mean_distance_from_O_to_its_1_nearest_O_Å": [1.412, 1.412, 1.413], "mean_distance_from_Ga_to_its_5_nearest_O_Å": [1.917, 1.919, 1.921]}, "charge_-1": {"change_in_formation_energy_meV": [81, 0, -75], "mean_distance_from_O_to_its_2_nearest_Ga_Å": [1.811, 1.816], "mean_distance_from_Ga_to_its_5_nearest_O_Å": [1.919, 1.922, 1.926]}}}, "run_times": ["HSE06 relaxation and search for lower states of the perfect supercell, in the DFT code (168 atoms): 39 s on one H100.", "HSE06 relaxation and search for lower states, in the DFT code, 2 runs (169 atoms): 32 to 38 s each on one H200.", "HSE06 relaxations and searches for lower states under strain of the perfect supercell, in the DFT code, 3 runs (168 atoms): 62 to 110 s each on one H200.", "HSE06 relaxations and searches for lower states under strain, in the DFT code, 2 runs (169 atoms): 193 to 211 s each on one H200.", "DD-r²SCAN relaxation and search for lower states of the perfect supercell, in the DFT code (168 atoms): 48 s on one H200.", "DD-r²SCAN relaxation and search for lower states, in the DFT code, 2 runs (169 atoms): 49 to 59 s each on one H200.", "r²SCAN relaxation and search for lower states of the perfect supercell, in the DFT code (168 atoms): 88 s on 16 vCPUs (AMD EPYC).", "r²SCAN relaxation and search for lower states, in the DFT code, 2 runs (169 atoms): 136 to 148 s each on 16 vCPUs (AMD EPYC, Intel Xeon)."]}